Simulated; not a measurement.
{"material": "Fd-3m Ti₂C(110) on R-3m RbLuSe₂(10-14)", "family": "metals on semiconductors and insulators", "design": {"substrate": "RbLuSe2", "film": "Ti2C", "fit": 1}, "method": "One abrupt interface between two stoichiometric slabs in vacuum, at 0 K, with the film strained to the substrate. Indices are on the axes of each space group's standard setting. Each crystal was relaxed beforehand in r²SCAN+rVV10 in VASP. The learned potential PET-MAD ranked its faces and endings, and with D3 chose the arrangement, and but for magnetic metals and some other magnets set the film's thinning and inner displacements and each slab's far face, which DFT holds as they are. r²SCAN+rVV10 in our DFT code (PAW, 480 eV, dipole correction) relaxed up to 6 Å on each side of the interface, and the same atoms of each slab alone, for up to three pairs of endings. The values are those of the pair with the highest work of separation less the cost of its two cuts, which is the potential's less what the bare slabs gain in DFT. Band edges are those of the unstrained bulk crystals in HSE06, plus any spin–orbit shift from r²SCAN in VASP, lined up by the atoms' potentials in each slab's middle, and followed to the interface along any field there.", "check_against_measurements": {"summary": "The barriers were compared with published measurements on 249 pairs, whatever face was measured and with a pair's two barriers related by its measured gap, and were 0.45 eV off for electrons and 0.53 for holes (root mean square), with the largest misses on wide gaps. Their differences between two substrates under one metal beat predicting none, though for electrons only narrowly without the gaps of over 5 eV, but those between two metals on one substrate didn't: they were 0.44 eV off against 0.38, though 70% of those measured at 0.2 eV or more had the right sign. The works were compared with those of 62 pairs, mostly from liquid drops on ceramics or glass and then raised by 28% (the median by which the solid metals' calculated surface energies exceed their liquids' measured surface tensions), and were 0.76 J/m² too high on average, most of all on nitrides, SiC and diamond, and their differences were worse than predicting none (1.04 against 0.54 J/m²). The dipole is unchecked. Where two metals' barriers were calculated to differ by 0.65 eV or more, the measured difference was typically a third of that, so a ranking of metals is the calculation's, and may not hold in real contacts. The 25 electron barriers that were calculated at 0.6 eV or less, with 1.5 eV or more for holes, were 0.5 eV too low on average. About a fifth of the library was added after this comparison: most of its magnets, ordered alloys and semimetals, every crystal of over 24 atoms, and those with Pr, Nd or a noble gas. Eleven electron barriers with those metals, seven of them Cr's, were then 0.77 eV off, or 0.43 without Cr on BN, which was 2.2 eV too low. Three more were stopped unfinished.", "properties": {"electron barrier": {"bar": "missed, with an error in a change of substrate of 0.63 eV, against a bar of 0.40 and 1.31 for predicting no change", "least_change_taken_as_resolved": "0.65 eV"}, "hole barrier": {"bar": "missed, with an error in a change of substrate of 0.80 eV, against a bar of 0.40 and 1.71 for predicting no change", "least_change_taken_as_resolved": "0.8 eV"}}, "failed": {"a barrier's change between two metals on one substrate": "an error of 0.44 eV, against a bar of 0.40 and 0.38 for predicting no change", "work of separation": "an error in a change of 1.04 J/m², against a bar of 0.45 and 0.54 for predicting no change"}}, "known_limit": "Against measurements of liquid metals on crystals with a gap, this method's works of separation did worse than predicting no change. They are those of ideal, clean faces, and can be many times the measured ones, above all on diamond, SiC and nitrides. Where our DFT code holds a lanthanide's 4f shell in the core, it uses pslibrary's PAW files with an added f projector. That projector was set by agreement with VASP, so a repeat in VASP isn't wholly independent.", "warnings": ["The 4f electrons of Lu are held in the core, as for a trivalent atom, by pslibrary's PAW files with an added f projector that was set by agreement with VASP.", "Nothing tests how far the two crystals would react in time, or whether this interface could be grown. Other faces, endings or oxygen contents can give very different values."], "substrate": {"formula": "RbLuSe2", "space_group": "R-3m", "lattice_lengths_A": [4.111, 4.111, 23.668], "face": "(10-14)", "cells_in_the_ending": 1, "outer_planes_before_relaxing": "RbLuSe, Se at 0.5 Å", "on_the_relaxed_bare_face": "each element's outermost atom lies at a depth of 0.0 Å for Rb, 0.0 Å for Se and 0.6 Å for Lu", "hse06_gap_eV": 2.65, "r2scan_rvv10_gap_without_spin_orbit_coupling_eV": 2.34, "spin_orbit_coupling_included": true, "bare_ionisation_energy_eV": 4.75, "bare_electron_affinity_eV": 2.1}, "film": {"formula": "Ti2C", "space_group": "Fd-3m", "lattice_lengths_A": [8.612, 8.612, 8.612], "face": "(110)", "cells_in_the_ending": 1, "outer_planes_before_relaxing": "Ti₂C₂, Ti₄C₂ at 1.5 Å, Ti₄C₂ at 3.0 Å (the cut goes through a plane of Ti₄C₂, and leaves it partly filled, with Ti₂C₂)", "on_the_relaxed_bare_face": "each element's outermost atom lies at a depth of 0.0 Å for C and 0.1 Å for Ti", "note": "The lattice lengths are the unstrained crystal's, and the bare levels the strained film's.", "bare_work_function_eV": 3.97}, "fit": "3 cells of Ti₂C(110) on 4 of RbLuSe₂(10-14), with [001] along [1-210], in 151.4 Å² and 240 atoms; the film is strained by +0.8% and −4.5% in the plane and +2.4% along its normal", "values": {"electron_barrier_eV": 0.92, "hole_barrier_eV": 1.73, "work_of_separation_J_per_m2": 1.19, "shortest_distance_across_A": 2.35, "interface_dipole_eV": 0.95}, "standard_errors": {"work_of_separation_J_per_m2": 0.01, "electron_barrier_eV": 0.19, "hole_barrier_eV": 0.19, "interface_dipole_eV": 0.01, "shortest_distance_across_A": 0.09}, "definitions": {"electron_barrier_eV": "The substrate's conduction edge less the Fermi level.", "hole_barrier_eV": "The Fermi level less the substrate's valence edge.", "work_of_separation_J_per_m2": "The energy to part the interface into two relaxed slabs, with the film still strained.", "shortest_distance_across_A": "The shortest distance between an atom of the substrate and one of the film.", "interface_dipole_eV": "How far joining raises the film's levels against the substrate's, from where a common vacuum level puts them.", "standard_errors": "Rough allowances for tied endings, a field in a slab, charge in r²SCAN's bands or a semimetal's gap on the k-mesh. They aren't statistical, and leave out the method's own error."}, "search": ["the learned potential PET-MAD, with D3's dispersion, relaxed 30 placings of 3 pairs of endings, and has a work of separation of 1.32 J/m² for this one", "RbLuSe₂ ends, before relaxing and in one cell of its face, in RbLuSe, Se at 0.5 Å", "Ti₂C ends, before relaxing and in one cell of its face, in Ti₂C₂, Ti₄C₂ at 1.5 Å, Ti₄C₂ at 3.0 Å (the cut goes through a plane of Ti₄C₂, and leaves it partly filled, with Ti₂C₂)"], "other_endings": ["in the same DFT with Ti₂C ending in Ti₂, Ti₄C₂ at 1.5 Å, Ti₄C₂ at 3.0 Å (the cut goes through a plane of Ti₄C₂, and leaves it partly filled, with Ti₂), which ranks 0.03 J/m² behind: electron barrier 0.54 eV, hole barrier 2.12 eV, dipole +0.93 eV and work of separation 1.17 J/m², with a bare work function of 3.57 eV for Ti₂C and Ti–Se nearest across (its joined cell's furthest atom, of Se, moved 0.88 Å)", "another pair of endings ties with the first, in this ranking or in the potential's alone, so its values could have come first"], "bonding": "shortest distance across 2.35 Å (C–Lu, the film's atom first); contacts within 1.17 times their covalent radii and 0.7 Å of both atoms' shortest: C–Lu 1.3 per nm² at 2.35 Å, Ti–Se 5.3 per nm² at 2.60–3.06 Å, C–Rb 2.6 per nm² at 2.96–3.01 Å, Ti–Lu 1.3 per nm² at 3.36 Å", "structure": {"cell_A": [[8.222, 0.0, 0.0], [0.0, 18.415, 0.0], [0.0, 0.0, 43.2]], "symbols": "Se Rb Lu Se Se Rb Lu Se Se Rb Lu Se Se Rb Lu Se Se Rb Lu Se Se Rb Lu Se Se Rb Lu Se Se Rb Lu Se Se Rb Lu Se Se Rb Lu Se Se Rb Lu Se Se Rb Lu Se Se Rb Lu Se Se Rb Lu Se Se Rb Lu Se Se Rb Lu Se Se Rb Lu Se Se Rb Lu Se Se Rb Lu Se Se Rb Lu Se Se Rb Lu Se Se Rb Lu Se Se Rb Lu Se Se Rb Lu Se Ti Ti Ti Ti Ti Ti C C Ti Ti C C Ti Ti Ti Ti Ti Ti C C Ti Ti C C Ti Ti Ti Ti Ti Ti C C Ti Ti C C Ti Ti Ti Ti Ti Ti C C Ti Ti C C Ti Ti Ti Ti Ti Ti C C Ti Ti C C Ti Ti Ti Ti Ti Ti C C Ti Ti C C Ti Ti Ti Ti Ti Ti C C Ti Ti C C Ti Ti Ti Ti Ti Ti C C Ti Ti C C Ti Ti Ti Ti Ti Ti C C Ti Ti C C Ti Ti Ti Ti Ti Ti C C Ti Ti C C Ti Ti Ti Ti Ti Ti C C Ti Ti C C Ti Ti Ti Ti Ti Ti C C Ti Ti C C", "substrate_atoms": 96, "positions_from_the_learned_potential_A": [[4.11, 2.72, 6.59], [2.06, 18.36, 6.57], [2.06, 4.48, 7.11], [4.11, 6.46, 7.06], [2.06, 4.55, 9.8], [4.11, 1.83, 9.86], [4.11, 6.52, 9.89], [2.05, 8.41, 10.1], [4.11, 6.39, 12.73], [2.06, 3.7, 12.96], [2.06, 8.3, 12.96], [4.11, 1.02, 13.19], [2.06, 8.22, 15.78], [4.11, 5.54, 16.01], [4.11, 0.93, 16.01], [2.06, 2.85, 16.25], [4.13, 0.84, 18.86], [2.06, 7.33, 19.03], [2.05, 2.77, 19.05], [4.16, 4.67, 19.29], [2.1, 2.65, 21.84], [0.17, 0.05, 22.05], [0.27, 4.66, 22.2], [2.18, 6.51, 22.29], [4.11, 11.93, 6.59], [2.06, 9.16, 6.57], [2.06, 13.69, 7.11], [4.11, 15.67, 7.06], [2.06, 13.75, 9.8], [4.11, 11.04, 9.86], [4.11, 15.72, 9.89], [2.05, 17.62, 10.1], [4.11, 15.59, 12.73], [2.06, 12.91, 12.96], [2.06, 17.51, 12.96], [4.11, 10.22, 13.19], [2.06, 17.43, 15.78], [4.11, 14.74, 16.01], [4.11, 10.14, 16.01], [2.06, 12.06, 16.25], [4.11, 10.04, 18.84], [2.06, 16.53, 19.04], [2.05, 11.98, 19.05], [4.12, 13.88, 19.29], [2.0, 11.86, 21.84], [0.21, 9.16, 22.11], [0.1, 13.79, 22.06], [1.93, 15.72, 22.29], [0.0, 2.72, 6.59], [6.17, 18.36, 6.57], [6.17, 4.48, 7.11], [0.0, 6.46, 7.06], [6.17, 4.55, 9.8], [0.0, 1.83, 9.86], [8.22, 6.52, 9.89], [6.17, 8.41, 10.1], [8.22, 6.39, 12.73], [6.17, 3.7, 12.96], [6.17, 8.3, 12.96], [8.22, 1.02, 13.19], [6.17, 8.22, 15.78], [8.22, 5.54, 16.01], [8.22, 0.93, 16.01], [6.17, 2.85, 16.25], [0.0, 0.83, 18.84], [6.17, 7.38, 19.09], [6.2, 2.76, 19.05], [8.21, 4.67, 19.29], [6.24, 2.76, 22.12], [3.89, 18.37, 22.09], [4.0, 4.57, 22.05], [6.2, 6.43, 22.31], [0.0, 11.93, 6.59], [6.17, 9.16, 6.57], [6.17, 13.69, 7.11], [0.0, 15.67, 7.06], [6.17, 13.75, 9.8], [0.0, 11.04, 9.86], [8.22, 15.72, 9.89], [6.17, 17.62, 10.1], [8.22, 15.59, 12.73], [6.17, 12.91, 12.96], [6.17, 17.51, 12.96], [8.22, 10.22, 13.19], [6.17, 17.43, 15.78], [8.22, 14.74, 16.01], [8.22, 10.14, 16.01], [6.17, 12.06, 16.25], [8.2, 10.05, 18.86], [6.16, 16.59, 19.09], [6.13, 11.96, 19.05], [8.16, 13.88, 19.29], [6.09, 11.96, 22.12], [3.93, 9.25, 22.05], [3.83, 13.86, 22.2], [6.12, 15.64, 22.31], [2.01, 10.87, 36.62], [2.09, 7.8, 36.63], [8.18, 9.44, 35.22], [4.14, 9.23, 35.22], [8.18, 6.16, 35.21], [4.14, 6.37, 35.22], [2.05, 6.26, 35.27], [2.04, 9.33, 35.27], [2.03, 7.8, 33.81], [2.07, 10.87, 33.81], [8.21, 10.87, 33.71], [4.11, 7.8, 33.71], [6.18, 7.8, 33.58], [6.13, 10.87, 33.58], [4.07, 6.38, 32.16], [0.02, 6.16, 32.16], [4.07, 9.23, 32.16], [0.02, 9.45, 32.16], [6.16, 9.34, 32.14], [6.16, 6.27, 32.15], [6.15, 10.87, 30.73], [6.18, 7.8, 30.73], [4.1, 7.8, 30.61], [8.22, 4.73, 30.61], [2.06, 4.73, 30.49], [2.04, 7.8, 30.49], [8.19, 9.45, 29.05], [4.14, 9.23, 29.05], [8.18, 6.16, 29.04], [4.13, 6.37, 29.05], [2.04, 6.27, 29.08], [2.05, 9.34, 29.08], [2.03, 7.8, 27.66], [2.07, 4.73, 27.65], [8.21, 4.73, 27.47], [4.11, 7.79, 27.5], [6.21, 7.79, 27.37], [6.11, 4.73, 27.35], [4.0, 6.4, 25.92], [0.08, 6.13, 25.92], [4.08, 9.25, 26.01], [0.06, 9.45, 25.98], [6.19, 9.34, 25.92], [6.15, 6.25, 25.9], [6.27, 4.74, 24.46], [6.02, 7.76, 24.54], [4.11, 7.88, 24.63], [8.21, 4.67, 24.5], [2.01, 17.01, 36.62], [2.09, 13.94, 36.63], [8.18, 15.58, 35.22], [4.14, 15.37, 35.22], [8.18, 12.3, 35.21], [4.14, 12.51, 35.22], [2.05, 12.4, 35.27], [2.04, 15.47, 35.27], [2.03, 13.94, 33.81], [2.07, 17.01, 33.81], [8.21, 17.01, 33.71], [4.11, 13.94, 33.71], [6.18, 13.94, 33.58], [6.13, 17.01, 33.58], [4.07, 12.52, 32.16], [0.02, 12.3, 32.16], [4.07, 15.36, 32.16], [0.02, 15.58, 32.16], [6.16, 15.47, 32.14], [6.16, 12.4, 32.15], [6.15, 17.01, 30.73], [6.18, 13.94, 30.73], [4.1, 13.94, 30.61], [8.22, 10.87, 30.61], [2.06, 10.87, 30.49], [2.04, 13.94, 30.49], [8.18, 15.58, 29.05], [4.14, 15.36, 29.04], [8.19, 12.3, 29.05], [4.14, 12.52, 29.04], [2.05, 12.41, 29.08], [2.05, 15.47, 29.08], [2.03, 13.94, 27.65], [2.07, 10.88, 27.67], [0.0, 10.88, 27.5], [4.11, 13.94, 27.47], [6.2, 13.94, 27.35], [6.14, 10.88, 27.37], [4.06, 12.5, 25.95], [0.1, 12.3, 25.93], [4.01, 15.33, 25.92], [0.1, 15.6, 25.92], [6.16, 15.45, 25.9], [6.19, 12.42, 25.9], [6.33, 10.92, 24.52], [6.04, 13.94, 24.47], [4.1, 13.87, 24.5], [0.04, 10.84, 24.59], [2.01, 4.73, 36.62], [2.09, 1.66, 36.63], [8.18, 3.3, 35.22], [4.14, 3.09, 35.22], [8.18, 0.03, 35.21], [4.14, 0.23, 35.22], [2.05, 0.13, 35.27], [2.04, 3.2, 35.27], [2.03, 1.66, 33.81], [2.07, 4.73, 33.81], [8.21, 4.73, 33.71], [4.11, 1.66, 33.71], [6.18, 1.66, 33.58], [6.13, 4.73, 33.58], [4.07, 0.24, 32.16], [0.02, 0.02, 32.16], [4.07, 3.09, 32.16], [0.02, 3.31, 32.16], [6.16, 3.2, 32.14], [6.16, 0.13, 32.15], [6.15, 4.73, 30.73], [6.18, 1.66, 30.73], [4.1, 1.66, 30.61], [8.22, 17.01, 30.61], [2.06, 17.01, 30.49], [2.04, 1.66, 30.49], [8.18, 3.31, 29.04], [4.13, 3.1, 29.05], [8.18, 0.02, 29.05], [4.13, 0.24, 29.05], [2.04, 0.13, 29.08], [2.04, 3.2, 29.08], [2.02, 1.67, 27.66], [2.07, 17.0, 27.66], [8.21, 17.0, 27.5], [4.09, 1.68, 27.5], [6.18, 1.68, 27.37], [6.11, 16.99, 27.38], [4.04, 0.24, 25.98], [0.01, 0.04, 26.01], [3.99, 3.09, 25.93], [0.04, 3.29, 25.95], [6.12, 3.21, 25.9], [6.13, 0.14, 25.92], [6.29, 16.96, 24.54], [5.98, 1.71, 24.52], [4.05, 1.63, 24.59], [8.2, 17.09, 24.62]], "relaxed_positions_A": [[4.11, 2.72, 6.59], [2.06, 18.36, 6.57], [2.06, 4.48, 7.11], [4.11, 6.46, 7.06], [2.06, 4.55, 9.8], [4.11, 1.83, 9.86], [4.11, 6.52, 9.89], [2.05, 8.41, 10.1], [4.11, 6.39, 12.73], [2.06, 3.7, 12.96], [2.06, 8.3, 12.96], [4.11, 1.02, 13.19], [2.06, 8.22, 15.78], [4.11, 5.54, 16.01], [4.11, 0.93, 16.01], [2.06, 2.85, 16.25], [4.13, 0.87, 18.83], [2.04, 7.35, 19.01], [2.05, 2.78, 19.05], [4.16, 4.66, 19.26], [2.1, 2.7, 21.82], [0.19, 0.08, 22.06], [0.25, 4.67, 22.17], [2.14, 6.53, 22.22], [4.11, 11.93, 6.59], [2.06, 9.16, 6.57], [2.06, 13.69, 7.11], [4.11, 15.67, 7.06], [2.06, 13.75, 9.8], [4.11, 11.04, 9.86], [4.11, 15.72, 9.89], [2.05, 17.62, 10.1], [4.11, 15.59, 12.73], [2.06, 12.91, 12.96], [2.06, 17.51, 12.96], [4.11, 10.22, 13.19], [2.06, 17.43, 15.78], [4.11, 14.74, 16.01], [4.11, 10.14, 16.01], [2.06, 12.06, 16.25], [4.11, 10.06, 18.83], [2.06, 16.55, 19.01], [2.06, 11.99, 19.05], [4.13, 13.87, 19.28], [2.0, 11.91, 21.82], [0.21, 9.21, 22.08], [0.11, 13.84, 22.01], [1.96, 15.74, 22.22], [0.0, 2.72, 6.59], [6.17, 18.36, 6.57], [6.17, 4.48, 7.11], [0.0, 6.46, 7.06], [6.17, 4.55, 9.8], [0.0, 1.83, 9.86], [8.22, 6.52, 9.89], [6.17, 8.41, 10.1], [8.22, 6.39, 12.73], [6.17, 3.7, 12.96], [6.17, 8.3, 12.96], [8.22, 1.02, 13.19], [6.17, 8.22, 15.78], [8.22, 5.54, 16.01], [8.22, 0.93, 16.01], [6.17, 2.85, 16.25], [-0.0, 0.85, 18.82], [6.17, 7.39, 19.09], [6.2, 2.77, 19.04], [8.2, 4.67, 19.28], [6.22, 2.78, 22.12], [3.89, 18.42, 22.08], [3.99, 4.63, 22.01], [6.2, 6.44, 22.31], [0.0, 11.93, 6.59], [6.17, 9.16, 6.57], [6.17, 13.69, 7.11], [0.0, 15.67, 7.06], [6.17, 13.75, 9.8], [0.0, 11.04, 9.86], [8.22, 15.72, 9.89], [6.17, 17.62, 10.1], [8.22, 15.59, 12.73], [6.17, 12.91, 12.96], [6.17, 17.51, 12.96], [8.22, 10.22, 13.19], [6.17, 17.43, 15.78], [8.22, 14.74, 16.01], [8.22, 10.14, 16.01], [6.17, 12.06, 16.25], [8.2, 10.07, 18.83], [6.15, 16.59, 19.09], [6.13, 11.98, 19.04], [8.17, 13.87, 19.26], [6.1, 11.99, 22.12], [3.91, 9.29, 22.06], [3.85, 13.88, 22.17], [6.12, 15.65, 22.31], [2.01, 10.85, 36.66], [2.09, 7.78, 36.66], [8.18, 9.43, 35.25], [4.14, 9.22, 35.25], [8.18, 6.15, 35.25], [4.14, 6.36, 35.25], [2.05, 6.25, 35.31], [2.04, 9.32, 35.31], [2.03, 7.79, 33.85], [2.07, 10.86, 33.85], [8.21, 10.85, 33.75], [4.11, 7.78, 33.75], [6.19, 7.79, 33.61], [6.13, 10.86, 33.62], [4.08, 6.36, 32.2], [0.02, 6.14, 32.2], [4.07, 9.21, 32.2], [0.02, 9.43, 32.2], [6.16, 9.32, 32.18], [6.16, 6.25, 32.18], [6.15, 10.86, 30.77], [6.18, 7.78, 30.77], [4.11, 7.79, 30.64], [8.22, 4.72, 30.65], [2.06, 4.72, 30.52], [2.04, 7.79, 30.53], [8.19, 9.43, 29.09], [4.14, 9.22, 29.09], [8.19, 6.14, 29.07], [4.13, 6.35, 29.08], [2.05, 6.25, 29.1], [2.05, 9.32, 29.11], [2.03, 7.79, 27.68], [2.06, 4.72, 27.68], [8.21, 4.71, 27.49], [4.12, 7.78, 27.52], [6.21, 7.78, 27.4], [6.13, 4.72, 27.38], [4.0, 6.37, 25.93], [0.09, 6.1, 25.91], [4.06, 9.22, 26.01], [0.08, 9.44, 25.99], [6.19, 9.33, 25.94], [6.16, 6.24, 25.92], [6.26, 4.72, 24.48], [6.03, 7.74, 24.56], [4.1, 7.84, 24.63], [8.22, 4.66, 24.51], [2.01, 16.99, 36.66], [2.09, 13.92, 36.66], [8.18, 15.57, 35.25], [4.14, 15.35, 35.25], [8.18, 12.29, 35.25], [4.14, 12.5, 35.25], [2.05, 12.39, 35.31], [2.04, 15.46, 35.31], [2.03, 13.92, 33.85], [2.07, 16.99, 33.85], [8.21, 16.99, 33.75], [4.11, 13.92, 33.75], [6.19, 13.93, 33.61], [6.13, 16.99, 33.62], [4.08, 12.5, 32.2], [0.02, 12.28, 32.2], [4.07, 15.35, 32.2], [0.02, 15.57, 32.2], [6.16, 15.46, 32.18], [6.16, 12.39, 32.18], [6.15, 17.0, 30.77], [6.18, 13.92, 30.77], [4.11, 13.93, 30.64], [8.22, 10.85, 30.65], [2.06, 10.86, 30.52], [2.04, 13.93, 30.53], [8.19, 15.56, 29.08], [4.13, 15.35, 29.07], [8.2, 12.29, 29.08], [4.14, 12.5, 29.08], [2.06, 12.39, 29.11], [2.05, 15.46, 29.1], [2.04, 13.92, 27.68], [2.08, 10.86, 27.69], [-0.0, 10.87, 27.52], [4.11, 13.92, 27.49], [6.2, 13.92, 27.38], [6.14, 10.87, 27.4], [4.05, 12.49, 25.94], [0.11, 12.29, 25.94], [4.01, 15.31, 25.91], [0.1, 15.58, 25.93], [6.16, 15.44, 25.92], [6.19, 12.4, 25.92], [6.33, 10.91, 24.53], [6.06, 13.93, 24.48], [4.1, 13.87, 24.51], [0.04, 10.84, 24.6], [2.01, 4.72, 36.66], [2.09, 1.65, 36.66], [8.18, 3.29, 35.25], [4.14, 3.08, 35.25], [8.18, 0.01, 35.25], [4.14, 0.22, 35.25], [2.05, 0.11, 35.31], [2.04, 3.18, 35.31], [2.03, 1.65, 33.85], [2.07, 4.72, 33.85], [8.21, 4.71, 33.75], [4.11, 1.65, 33.75], [6.19, 1.65, 33.61], [6.13, 4.72, 33.62], [4.08, 0.22, 32.2], [0.02, 0.0, 32.2], [4.07, 3.07, 32.2], [0.02, 3.29, 32.2], [6.16, 3.18, 32.18], [6.16, 0.11, 32.18], [6.15, 4.72, 30.77], [6.18, 1.65, 30.77], [4.11, 1.65, 30.64], [8.22, 16.99, 30.65], [2.06, 16.99, 30.52], [2.04, 1.65, 30.53], [8.19, 3.29, 29.08], [4.12, 3.08, 29.08], [8.19, 0.01, 29.09], [4.13, 0.22, 29.09], [2.05, 0.11, 29.11], [2.04, 3.18, 29.11], [2.02, 1.65, 27.69], [2.07, 16.99, 27.68], [8.2, 16.98, 27.52], [4.1, 1.66, 27.52], [6.18, 1.66, 27.4], [6.11, 16.98, 27.4], [4.02, 0.24, 25.99], [0.03, 0.01, 26.01], [3.99, 3.08, 25.94], [0.05, 3.28, 25.94], [6.13, 3.19, 25.92], [6.14, 0.12, 25.94], [6.29, 16.94, 24.56], [5.99, 1.7, 24.53], [4.06, 1.63, 24.6], [8.22, 17.05, 24.63]], "largest_force_eV_per_A": 0.017}, "run_times": ["structure search with the learned potential PET-MAD and D3 (240 atoms): 443 s on 16 vCPUs (AMD EPYC).", "r²SCAN+rVV10 potentials and edges of a bulk crystal in our DFT code (4 atoms): 6 s on 16 vCPUs (AMD EPYC).", "HSE06 band edges of a bulk crystal in our DFT code (4 atoms): 39 s on 16 vCPUs (AMD EPYC).", "r²SCAN+rVV10 relaxation of a slab in our DFT code, 2 runs (240 atoms): 3,101 to 5,113 s each on 60 vCPUs (AMD EPYC, Intel Xeon).", "r²SCAN+rVV10 single point of a slab in our DFT code, 2 runs (240 atoms): 1,792 to 2,578 s each on 60 vCPUs (AMD EPYC, Intel Xeon).", "r²SCAN+rVV10 relaxation of a slab in our DFT code (96 atoms): 628 s on 16 vCPUs (AMD EPYC).", "r²SCAN+rVV10 single point of a slab in our DFT code (96 atoms): 559 s on 16 vCPUs (AMD EPYC).", "r²SCAN+rVV10 relaxation of a slab in our DFT code, 2 runs (144 atoms): 381 to 385 s each on 16 vCPUs (AMD EPYC, Intel Xeon).", "r²SCAN+rVV10 single point of a slab in our DFT code, 2 runs (144 atoms): 168 to 170 s each on 16 vCPUs (AMD EPYC)."]}